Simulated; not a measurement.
{"reaction": "Rh(C2H4)2(acac) + SiH2Cl2 → Rh(C2H4)2Cl + SiH2ClOC(CH3)(CHC(CH3)(O))", "what": "Exchange of ligands in the gas: acac on Rh changes places with Cl on the Si of SiH2Cl2.", "abbreviations": {"acac": "acetylacetonate, C5H7O2"}, "about": "One reaction of two uncharged molecules in the gas. The first is a precursor for atomic layer or chemical vapour deposition, a fragment of one or the product of its earlier exchanges, and the other a co-reactant, etchant, by-product or radical that it may meet. Such reactions run where doses overlap, and are only analogues of those on a surface. The reaction was listed by rule, so the same pair may react faster in another way, and its molecules may never have been made. Each is taken as a monomer, though some, such as BH3 and many of Al's, dimerise. Formulas show which atoms are joined, and no multiple bonds.", "method": {"program": "PySCF 2.15.1, in Gaussian basis sets with density fitting. Elements beyond Kr have scalar-relativistic core potentials, and lighter ones no relativity.", "search": "The learned potential OrbMol-v2 searched each molecule's shapes, conformers and spins. It sought the path from random guesses with the bonds half made, and by drawing the free molecules together, and followed each saddle down on both sides. Isomers of one complex are taken to interconvert freely.", "structures": "The lowest few forms of each molecule and the lowest path's saddles were relaxed in ωB97X-D3(BJ), in def2-TZVP with def2-SVP on C and H. So were that path's intermediates, and the reactants' complex and the deepest one where the potential binds them by over 34 kJ/mol, in one whole spin. That functional also gave the harmonic vibrations (by finite differences), the dipoles, the Mayer bond orders and the Hirshfeld charges, whose free atoms are spherical, spin-restricted Hartree–Fock ones.", "energies": "Single points on those structures in def2-TZVPD, with no counterpoise correction. ωB97M-V is the main method, and each molecule has the spin that is lowest in it. Open shells are unrestricted, and so is a singlet saddle, pair's complex or molecule with a partly filled d shell, where ωB97X-D3(BJ) finds that lower. Those states were tested for stability only in that functional, from which the others start. The d⁰ molecules of Cr, Ru and Os were tested too, unless a doubt says otherwise, but are taken as open shells only where all four functionals prefer that by 8 kJ/mol or more, since exact exchange favours it. Other singlet molecules are restricted and untested. r²SCAN has no exact exchange, and usually puts barriers too low. Spin–orbit coupling is left out, but for the levels of free O, OH and halogen atoms, which are from separate first-order PBE0 runs in our DFT code.", "thermal_terms": "Ideal gases at 1 bar, of rigid rotors with unscaled harmonic vibrations, each in one conformer. The entropy of modes under about 100 cm⁻¹ is damped by Grimme's formula. All the methods share these terms.", "rates": "Transition-state theory from the free reactants over each saddle, with Eckart's tunnelling. That is in series with their meeting, as hard spheres 5 Å across, and with the products' parting, by detailed balance with such a meeting (or for a single product, with its falling apart at kT/h). They're forward rates, in the limit of high pressure, with any complex in a steady state. An error of 10 kJ/mol changes one eightfold at 300 °C. The shared entropies' error can be tenfold too, and isn't in the spread."}, "known_errors": ["Against measurements on small molecules, ωB97M-V missed three of our five marks. Its reaction enthalpies are off by 7 kJ/mol on average (8%) in 27 cases with no transition metal, which passed, and by 20 (24%) in 14 with one, which missed. Its 16 rates of abstraction are off threefold on average, which passed. Its 12 other rates are off twentyfold, and their changes between like cases by 106%, which missed. The worst are its only two of transition metals: Ti(NMe2)4 with NH3 is ten million times too slow, for no known reason, and Fe(CO)4 with H2, which changes spin, 20,000 times too fast. Its 20 activation energies are off by 7 kJ/mol (42%), which missed. In that order CCSD(T), which lacks that Ti case, is off by 6%, 16%, elevenfold, eightfold and 21%. Four more cases have no calculated rate. Nearly all the rates are of silanes and germanes, and none is of Mo, W, Ru, Rh or Ir, nor of an exchange between centres, a silylation, an addition to an oxo or a transfer of O.", "In 47 random cases with a rate, most of them small, a separate search from other random starts gave one over ten times higher in 1 (2%), by 300,000 times, and over ten times lower in 2.", "DFT refines only the potential's lowest saddle for a stage, unless that fails. "], "molecules": {"Rh(C2H4)2(acac)": {"spin": "singlet", "reacting_bonds": ["Rh–O 2.05 Å, order 0.36; summed over that group's 2 donor atoms, 0.72"], "charges_e": ["Rh +0.36"], "dipole_D": 1.29, "symmetry_number": 2}, "SiH2Cl2": {"spin": "singlet", "reacting_bonds": ["Si–Cl 2.04 Å, order 1.18"], "charges_e": ["Si +0.35"], "dipole_D": 1.23, "symmetry_number": 2}, "Rh(C2H4)2Cl": {"spin": "singlet", "reacting_bonds": ["Rh–Cl 2.27 Å, order 0.83"], "charges_e": ["Rh +0.38"], "dipole_D": 4.75, "symmetry_number": 1}, "SiH2ClOC(CH3)(CHC(CH3)(O))": {"spin": "singlet", "reacting_bonds": ["Si–O 1.72 Å, order 0.87; summed over that group's 2 donor atoms, 1.38"], "charges_e": ["Si +0.35"], "dipole_D": 7.0, "symmetry_number": 1}}, "reaction_enthalpy_at_298_K_kJ_mol": {"ωB97M-V": 71.1, "PW6B95-D3(BJ)": 63.0, "PBE0-D3(BJ)": 66.3, "r²SCAN-D4": 76.2, "range": "13.2 kJ/mol, 19% of their mean size", "signs": "agree"}, "of_which_zero_point_kJ_mol": -0.2, "reaction_entropy_at_298_K_J_mol_K": 30.1, "ωB97M-V_reaction_free_energy_at_1_bar_kJ_mol": {"100 °C": 59.9, "200 °C": 56.9, "300 °C": 53.9, "400 °C": 51.0}, "paths": [{"whole_spin": "singlet", "tries": 256, "path": "The lowest found. A lower one may exist.", "stages": [{"saddle_between": "the reactants' complex and the products' complex, by descents on the potential, whose saddle is like this one", "imaginary_mode_cm-1": "114i", "enthalpy_over_the_free_reactants_at_298_K_kJ_mol": {"ωB97M-V": 54.7, "PW6B95-D3(BJ)": 55.8, "PBE0-D3(BJ)": 58.4, "r²SCAN-D4": 60.0, "range": "5.3 kJ/mol, 9% of their mean size", "signs": "agree"}, "of_which_zero_point_kJ_mol": 4.5, "entropy_at_298_K_J_mol_K": -183.5, "parting": ["Rh–O 2.12 Å, order 0.27; summed over that group's 2 donor atoms, 0.34", "Si–Cl 2.29 Å, order 0.73"], "forming": ["Rh–Cl 2.47 Å, order 0.47", "Si–O 1.80 Å, order 0.68"], "charge_on_the_first_reactants_atoms_e": 0.26, "structure_Å": "Rh 0.00 0.00 0.00; C -0.27 -1.55 -1.41; H 0.27 -1.27 -2.31; H -1.32 -1.82 -1.56; C 0.41 -2.03 -0.29; H -0.09 -2.66 0.45; H 1.51 -2.10 -0.30; C -2.06 0.18 -0.01; H -2.59 -0.38 -0.79; H -2.28 1.25 0.00; C -1.64 -0.47 1.17; H -1.81 -1.54 1.30; H -1.58 0.09 2.12; C -0.07 3.70 2.42; H -0.53 3.69 3.42; H 0.85 4.30 2.49; H -0.75 4.17 1.69; C 0.29 2.31 1.98; O -0.06 1.95 0.84; C 1.00 1.47 2.93; H 0.93 1.73 3.98; C 1.81 0.43 2.57; C 2.52 -0.43 3.57; H 3.61 -0.35 3.41; H 2.24 -1.48 3.39; H 2.28 -0.16 4.60; O 2.02 0.13 1.29; Cl 4.61 2.02 -0.68; Si 3.50 0.54 0.36; H 4.13 0.96 1.65; H 4.03 -0.77 -0.04; Cl 1.96 0.70 -1.33"}], "lowest_complexes_found": [{"what": "the products' complex", "enthalpy_over_the_free_reactants_at_298_K_kJ_mol": {"ωB97M-V": -38.2, "PW6B95-D3(BJ)": -42.5, "PBE0-D3(BJ)": -35.2, "r²SCAN-D4": -28.8, "range": "13.7 kJ/mol, 38% of their mean size", "signs": "agree"}, "entropy_at_298_K_J_mol_K": -167.5, "parting": ["Rh–O 3.40 Å, order 0.00", "Si–Cl 3.32 Å, order 0.07"], "forming": ["Rh–Cl 2.35 Å, order 0.66", "Si–O 1.72 Å, order 0.87; summed over that group's 2 donor atoms, 1.55"], "other_bonds_between_the_two": ["Rh–Cl 2.45 Å, order 0.43"], "charge_on_the_first_reactants_atoms_e": 0.27}]}], "rates": {"°C": [100, 200, 300, 400], "log10_rate_constant_cm3_per_molecule_and_s": {"ωB97M-V": [-23.7, -22.0, -20.8, -19.9], "PW6B95-D3(BJ)": [-23.9, -22.1, -20.9, -20.0], "PBE0-D3(BJ)": [-24.2, -22.4, -21.1, -20.2], "r²SCAN-D4": [-24.5, -22.5, -21.3, -20.3], "range": [0.8, 0.5, 0.5, 0.4]}, "ωB97M-V_log10_chance_per_collision": [-14.1, -12.4, -11.3, -10.5], "ωB97M-V_limited_at_300_°C_by": "a saddle", "ωB97M-V_tunnelling_factor_at_the_highest_saddle": [1.0, 1.0, 1.0, 1.0]}, "run_times": ["search over shapes, conformers and spins, with the learned potential OrbMol-v2 (27 atoms): 146 s on 16 vCPUs (AMD EPYC).", "ωB97X-D3(BJ) relaxations and vibrations, and single points in four functionals, in PySCF (27 atoms): 2,553 s on 16 vCPUs (Intel Xeon).", "search over shapes, conformers and spins, with the learned potential OrbMol-v2, 3 runs (5 to 18 atoms): 13 to 80 s each on 4 vCPUs (AMD EPYC, Intel Xeon).", "ωB97X-D3(BJ) relaxations and vibrations, and single points in four functionals, in PySCF (5 atoms): 66 s on 4 vCPUs (AMD EPYC).", "ωB97X-D3(BJ) relaxations and vibrations, and single points in four functionals, in PySCF, 2 runs (14 to 18 atoms): 761 to 779 s each on 8 vCPUs (AMD EPYC).", "search for a reaction's path, with the learned potential OrbMol-v2, 2 runs (32 atoms): 2,254 to 3,933 s each on 16 vCPUs (AMD EPYC, Intel Xeon).", "ωB97X-D3(BJ) saddle search and vibrations, and single points in four functionals, in PySCF (32 atoms): 3,549 s on 32 vCPUs (Intel Xeon).", "ωB97X-D3(BJ) relaxation of a complex, its vibrations, and single points in four functionals, in PySCF (32 atoms): 3,801 s on 32 vCPUs (AMD EPYC)."]}